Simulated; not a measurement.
{"reaction": "MoI4 + SiH(CH3)3 → MoHI3 + SiI(CH3)3", "what": "Exchange of ligands in the gas: I on Mo changes places with H on the Si of SiH(CH3)3.", "about": "One reaction of two uncharged molecules in the gas. The first is a precursor for atomic layer or chemical vapour deposition, a fragment of one or the product of its earlier exchanges, and the other a co-reactant, etchant, by-product or radical that it may meet. Such reactions run where doses overlap, and are only analogues of those on a surface. The reaction was listed by rule, so the same pair may react faster in another way, and its molecules may never have been made. Each is taken as a monomer, though some, such as BH3 and many of Al's, dimerise. Formulas show which atoms are joined, and no multiple bonds.", "method": {"program": "PySCF 2.15.1, in Gaussian basis sets with density fitting. Elements beyond Kr have scalar-relativistic core potentials, and lighter ones no relativity.", "search": "The learned potential OrbMol-v2 searched each molecule's shapes, conformers and spins. It sought the path from random guesses with the bonds half made, and by drawing the free molecules together, and followed each saddle down on both sides. Isomers of one complex are taken to interconvert freely.", "structures": "The lowest few forms of each molecule and the lowest path's saddles were relaxed in ωB97X-D3(BJ), in def2-TZVP with def2-SVP on C and H. So were that path's intermediates, and the reactants' complex and the deepest one where the potential binds them by over 34 kJ/mol, in one whole spin. That functional also gave the harmonic vibrations (by finite differences), the dipoles, the Mayer bond orders and the Hirshfeld charges, whose free atoms are spherical, spin-restricted Hartree–Fock ones.", "energies": "Single points on those structures in def2-TZVPD, with no counterpoise correction. ωB97M-V is the main method, and each molecule has the spin that is lowest in it. Open shells are unrestricted, and so is a singlet saddle, pair's complex or molecule with a partly filled d shell, where ωB97X-D3(BJ) finds that lower. Those states were tested for stability only in that functional, from which the others start. The d⁰ molecules of Cr, Ru and Os were tested too, unless a doubt says otherwise, but are taken as open shells only where all four functionals prefer that by 8 kJ/mol or more, since exact exchange favours it. Other singlet molecules are restricted and untested. r²SCAN has no exact exchange, and usually puts barriers too low. Spin–orbit coupling is left out, but for the levels of free O, OH and halogen atoms, which are from separate first-order PBE0 runs in our DFT code.", "CCSD(T)": "On restricted Hartree–Fock orbitals with a frozen core, in def2-TZVPP, plus MP2's change on going to def2-QZVPP. It isn't extrapolated to a complete basis. Transition metals' outer s and p shells, and the d shells of Ga to Br and In to I, are correlated in these valence bases with no counterpoise correction, which overbinds their saddles and complexes (by up to 26 kJ/mol, or 39%, in a few tests in MP2).", "thermal_terms": "Ideal gases at 1 bar, of rigid rotors with unscaled harmonic vibrations, each in one conformer. The entropy of modes under about 100 cm⁻¹ is damped by Grimme's formula. All the methods share these terms.", "rates": "Transition-state theory from the free reactants over each saddle, with Eckart's tunnelling. That is in series with their meeting, as hard spheres 5 Å across, and with the products' parting, by detailed balance with such a meeting (or for a single product, with its falling apart at kT/h). They're forward rates, in the limit of high pressure, with any complex in a steady state. An error of 10 kJ/mol changes one eightfold at 300 °C. The shared entropies' error can be tenfold too, and isn't in the spread."}, "known_errors": ["Against measurements on small molecules, ωB97M-V missed three of our five marks. Its reaction enthalpies are off by 7 kJ/mol on average (8%) in 27 cases with no transition metal, which passed, and by 20 (24%) in 14 with one, which missed. Its 16 rates of abstraction are off threefold on average, which passed. Its 12 other rates are off twentyfold, and their changes between like cases by 106%, which missed. The worst are its only two of transition metals: Ti(NMe2)4 with NH3 is ten million times too slow, for no known reason, and Fe(CO)4 with H2, which changes spin, 20,000 times too fast. Its 20 activation energies are off by 7 kJ/mol (42%), which missed. In that order CCSD(T), which lacks that Ti case, is off by 6%, 16%, elevenfold, eightfold and 21%. Four more cases have no calculated rate. Nearly all the rates are of silanes and germanes, and none is of Mo, W, Ru, Rh or Ir, nor of an exchange between centres, a silylation, an addition to an oxo or a transfer of O.", "In 47 random cases with a rate, most of them small, a separate search from other random starts gave one over ten times higher in 1 (2%), by 300,000 times, and over ten times lower in 2.", "DFT refines only the potential's lowest saddle for a stage, unless that fails. "], "molecules": {"MoI4": {"spin": "triplet", "other_spins_over_it_kJ_mol": {"singlet, as one determinant that mixes spins (⟨S²⟩ is 1.01 in ωB97M-V), so the pure spin's gap can be twice this": {"ωB97M-V": 33.4, "PW6B95-D3(BJ)": 30.6, "PBE0-D3(BJ)": 33.5, "r²SCAN-D4": 39.8}}, "reacting_bonds": ["Mo–I 2.53 Å, order 1.28"], "charges_e": ["Mo +0.34"], "dipole_D": 0.0, "symmetry_number": 12}, "SiH(CH3)3": {"spin": "singlet", "reacting_bonds": ["Si–H 1.49 Å, order 0.94"], "charges_e": ["Si +0.36"], "dipole_D": 0.64, "symmetry_number": 3}, "MoHI3": {"spin": "triplet", "other_spins_over_it_kJ_mol": {"singlet, as one determinant that mixes spins (⟨S²⟩ is 1.00 in ωB97M-V), so the pure spin's gap can be twice this": {"ωB97M-V": 38.3, "PW6B95-D3(BJ)": 33.8, "PBE0-D3(BJ)": 36.9, "r²SCAN-D4": 41.6}}, "reacting_bonds": ["Mo–H 1.65 Å, order 0.97"], "charges_e": ["Mo +0.36"], "dipole_D": 0.47, "symmetry_number": 3}, "SiI(CH3)3": {"spin": "singlet", "reacting_bonds": ["Si–I 2.45 Å, order 1.06"], "charges_e": ["Si +0.35"], "dipole_D": 2.63, "symmetry_number": 3}}, "reaction_enthalpy_at_298_K_kJ_mol": {"ωB97M-V": 18.2, "PW6B95-D3(BJ)": 39.3, "PBE0-D3(BJ)": 30.5, "r²SCAN-D4": 34.2, "CCSD(T)": 33.0, "range": "21.1 kJ/mol, 68% of their mean size", "signs": "agree"}, "of_which_zero_point_kJ_mol": -2.8, "reaction_entropy_at_298_K_J_mol_K": 23.1, "ωB97M-V_reaction_free_energy_at_1_bar_kJ_mol": {"100 °C": 9.0, "200 °C": 5.7, "300 °C": 2.1, "400 °C": -1.6}, "paths": [{"whole_spin": "triplet", "tries": 128, "path": "The lowest found. A lower one may exist.", "stages": [{"imaginary_mode_cm-1": "127i", "enthalpy_over_the_free_reactants_at_298_K_kJ_mol": {"ωB97M-V": 68.4, "PW6B95-D3(BJ)": 60.6, "PBE0-D3(BJ)": 58.4, "r²SCAN-D4": 79.3, "range": "20.9 kJ/mol, 31% of their mean size", "signs": "agree"}, "of_which_zero_point_kJ_mol": 3.4, "entropy_at_298_K_J_mol_K": -168.9, "parting": ["Mo–I 2.71 Å, order 0.86", "Si–H 1.78 Å, order 0.29"], "forming": ["Mo–H 1.71 Å, order 0.60", "Si–I 2.87 Å, order 0.44"], "other_bonds_between_the_two": ["Mo–Si 2.96 Å, order 0.31"], "charge_on_the_first_reactants_atoms_e": -0.1, "spin_on_them": 1.98, "structure_Å": "Mo 0.00 0.00 0.00; I -1.04 -0.05 2.34; I 1.49 -2.14 0.74; I 2.06 1.49 -0.22; I -1.79 1.42 -1.22; C 0.27 -3.42 -2.38; H 0.49 -3.72 -3.41; H 0.64 -4.20 -1.70; H -0.82 -3.34 -2.27; Si 1.12 -1.79 -2.08; H -0.31 -1.17 -1.20; C 0.63 -0.54 -3.39; H 1.00 0.47 -3.17; H 1.11 -0.87 -4.33; H -0.45 -0.49 -3.54; C 2.98 -1.89 -2.18; H 3.26 -1.90 -3.24; H 3.45 -1.02 -1.70; H 3.36 -2.80 -1.69"}], "lowest_complexes_found": [{"what": "the reactants' complex", "enthalpy_over_the_free_reactants_at_298_K_kJ_mol": {"ωB97M-V": -40.8, "PW6B95-D3(BJ)": -42.9, "PBE0-D3(BJ)": -46.4, "r²SCAN-D4": -30.7, "range": "15.7 kJ/mol, 39% of their mean size", "signs": "agree"}, "entropy_at_298_K_J_mol_K": -156.0, "parting": ["Mo–I 2.56 Å, order 1.23", "Si–H 1.51 Å, order 0.58"], "forming": ["Mo–H 1.86 Å, order 0.22", "Si–I 3.90 Å, order 0.04"], "other_bonds_between_the_two": ["Mo–Si 3.37 Å, order 0.12"], "charge_on_the_first_reactants_atoms_e": -0.09, "spin_on_them": 1.98}]}], "rates": {"°C": [100, 200, 300, 400], "log10_rate_constant_cm3_per_molecule_and_s": {"ωB97M-V": [-24.9, -22.7, -21.3, -20.3], "PW6B95-D3(BJ)": [-23.8, -21.9, -20.6, -19.7], "PBE0-D3(BJ)": [-23.5, -21.6, -20.4, -19.5], "r²SCAN-D4": [-26.4, -24.0, -22.3, -21.2], "range": [2.9, 2.4, 1.9, 1.7]}, "ωB97M-V_log10_chance_per_collision": [-15.3, -13.2, -11.9, -10.9], "ωB97M-V_limited_at_300_°C_by": "a saddle", "ωB97M-V_tunnelling_factor_at_the_highest_saddle": [1.0, 1.0, 1.0, 1.0]}, "run_times": ["search over shapes, conformers and spins, with the learned potential OrbMol-v2, 4 runs (5 to 14 atoms): 13 to 27 s each on 4 vCPUs (AMD EPYC, Intel Xeon).", "ωB97X-D3(BJ) relaxations and vibrations, and single points in four functionals, in PySCF, 2 runs (5 atoms): 1,885 to 7,653 s each on 16 vCPUs (AMD EPYC).", "ωB97X-D3(BJ) relaxations and vibrations, and single points in four functionals, in PySCF (14 atoms): 213 s on 4 vCPUs (AMD EPYC).", "ωB97X-D3(BJ) relaxations and vibrations, and single points in four functionals, in PySCF (14 atoms): 281 s on 8 vCPUs (AMD EPYC).", "search for a reaction's path, with the learned potential OrbMol-v2, 2 runs (19 atoms): 326 to 454 s each on 16 vCPUs (AMD EPYC, Intel Xeon).", "ωB97X-D3(BJ) saddle search and vibrations, and single points in four functionals, in PySCF (19 atoms): 4,679 s on 16 vCPUs (Intel Xeon).", "ωB97X-D3(BJ) relaxation of a complex, its vibrations, and single points in four functionals, in PySCF (19 atoms): 4,782 s on 16 vCPUs (AMD EPYC).", "CCSD(T) in a triple-zeta basis, and MP2 in that and a quadruple-zeta one, in PySCF (5 atoms): 5,067 s on 32 vCPUs (AMD EPYC).", "CCSD(T) in a triple-zeta basis, and MP2 in that and a quadruple-zeta one, in PySCF (14 atoms): 525 s on 8 vCPUs (Intel Xeon).", "CCSD(T) in a triple-zeta basis, and MP2 in that and a quadruple-zeta one, in PySCF, 2 runs (5 to 14 atoms): 568 to 3,852 s each on 16 vCPUs (AMD EPYC, Intel Xeon)."]}